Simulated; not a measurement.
{"formula": "Y3Ir9Sn3Si2", "space_group": "P-62m", "property": "plasma frequency and Fermi velocity", "method": {"name": "r²SCAN", "program": "The DFT code and BoltzTraP2 26.3.1", "known_error": "In our tests on 28 metals, its plasma frequencies missed the measured ones by 13% in the median and were mostly too high, most of all in the magnets Fe and FeSn, at 1.7 and 2.6 times the measured."}, "notes": ["BoltzTraP2 interpolated the bands from 456 irreducible k-points. The sums over the Fermi surface are at 300 K, without spin–orbit coupling. The plasma frequency is Drude's, unscreened. All electrons are taken to have one mean free path λ, which isn't calculated. Correlations that make electrons heavier are left out."], "values": {"plasma_frequency_eV": 3.14, "rms_fermi_velocity_1e5_m_per_s": 4.81, "resistivity_times_mean_free_path_1e-16_ohm_m2": 26.3, "lowest_plasma_frequency_eV": 1.95, "highest_plasma_frequency_eV": 4.68, "resistivity_times_mean_free_path_along_best_axis_1e-16_ohm_m2": 13.4, "resistivity_times_mean_free_path_along_worst_axis_1e-16_ohm_m2": 51.2}, "structure": {"cell": {"a": 9.706, "c": 3.565}, "sites": [["Y", "3f", 0.4007, 0, 0], ["Ir", "3g", 0.164, 0, 0.5], ["Ir", "6k", 0.1855, 0.7033, 0.5], ["Sn", "3f", 0.7611, 0, 0], ["Si", "2c", "1/3", "2/3", 0]], "relaxed_in": "r²SCAN", "starting_structure": "a guess, made by putting other elements into another crystal's structure, and relaxing or resizing it with learned potentials"}, "ground_state": {"method": "r²SCAN", "program": "dft", "energy_above_hull_meV_per_atom": 26, "magnetic_order": "none"}, "notes_on_the_results": {"notes": ["The plasma frequency is 1.95 eV in the ab plane and 4.68 along c, with a root mean square of 3.14. On their own k-mesh, these sums have 0.28 states per eV and atom at the Fermi level.", "The resistivity times λ is 51.2 × 10⁻¹⁶ Ω m² in the ab plane and 13.4 along c, with a harmonic mean of 26.3."]}, "run_times": {"this_property": ["r²SCAN single point with band energies, 7 runs (17 atoms, 176 k-points): from 10 s (bands at 35 k-points) to 92 s (bands at 320 k-points) on 16 vCPUs, summing to 6.0 min.", "BoltzTraP2, band interpolation and Boltzmann transport, 4 runs (17 atoms, 8 bands): from 3 s (35 irreducible k-points) to 4 s (456 irreducible k-points) on 4 vCPUs (AMD EPYC), summing to 14 s.", "Together these used 97 vCPU-minutes."]}}